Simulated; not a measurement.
{"formula": "AuIn5Se8", "space_group": "C2", "property": "Bader charges", "method": {"name": "r²SCAN+rVV10, with Bader's analysis of the density", "program": "our DFT code", "known_error": "In our tests on over 100 crystals, our DFT code's and VASP's mean charges of an element differed by 0.01 e in the median, and by about 0.3 e at most, in perchlorates, where our DFT code's match a calculation with all the electrons."}, "notes": ["Sites are numbered by element in the order of the structure's list, and are given only where an element's atoms differ by 0.05 e or more.", "A Bader charge is not an oxidation state: in a salt it's usually smaller, and in an alloy it also counts how the atoms share the space.", "Our own script averages the atoms' charges, and gives any maximum of the density on a bond between two like atoms of a non-metal or metalloid to those atoms.", "The values leave out spin–orbit coupling."], "caution": "The crystal's structure or ground state is in some doubt; see the notes after the results.", "structure": {"cell": {"a": 8.226, "b": 11.602, "c": 8.246, "beta": 90.37}, "sites": [["Au", "2a", 0, 0, 0], ["In", "2a", 0, 0.479, 0], ["In", "2b", 0, 0.489, 0.5], ["In", "2b", 0, 1.0041, 0.5], ["In", "4c", 0.2374, 0.2408, 0.2398], ["Se", "4c", 0.0162, 0.6253, 0.2478], ["Se", "4c", 0.0344, 0.1327, 0.7508], ["Se", "4c", 0.2428, 0.8553, 0.0261], ["Se", "4c", 0.2442, 0.8569, 0.481]], "relaxed_in": "r²SCAN+rVV10", "starting_structure": "a guess, made by putting other elements into another crystal's structure, and relaxing or resizing it with learned potentials"}, "values": {"mean_charges_e": {"Au": -0.01, "In": 1.11, "Se": -0.69}, "charges_of_unlike_sites_e": {"Se1": -0.75, "Se2": -0.62, "Se3": -0.63, "Se4": -0.76}, "mean_basin_volumes_Å3": {"Au": 27.2, "In": 21.0, "Se": 32.7}}, "ground_state": {"method": "r²SCAN+rVV10", "program": "our DFT code", "energy_above_hull_meV_per_atom": 25, "magnetic_order": "none"}, "notes_on_the_results": {"notes": ["The remaining notes are on the crystal's structure and ground state.", "In r²SCAN+rVV10, a gap as narrow as this crystal's is often half the real one, or less."]}, "run_times": {"this_property": ["Our DFT code, r²SCAN+rVV10 single point with Bader charges (14 atoms, 128 k-points): 27 s on 16 vCPUs (AMD EPYC)."]}}